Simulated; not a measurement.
{"series": "Single impacts of Ar at 75 eV on monoclinic HfO₂(-111), along the normal, aimed at a point 0.1 Å from the middle of the widest gap between the top atoms", "what_changes": "the surface's ending or coverage, and with it the atoms at the aim", "about": "These values are gathered from the members' own records, and the series may have further members that aren't given here. A pair of members is compared in the methods that have both. The methods disagree on it if two put it in opposite orders, each by more than any stated margin, and it's otherwise too close to tell if one is within that margin. Signs are counted likewise. A percentage is null where the mean size is within the margin. Agreement between methods doesn't show that they're right.", "quantities": [{"quantity": "the projectile's greatest depth beneath the top layer of Hf atoms, in Å", "methods_and_checks": ["Each value is from one trajectory of a neutral atom into a slab at rest, by Born–Oppenheimer dynamics in VASP in the functional that is named. It hasn't been checked against measurements. That layer's height is the one above which the slab at rest has about one such atom per 30 Å²."], "members": [{"member": "bare monoclinic HfO₂(-111)", "note": "Its highest Hf, which is bonded to 6 O, lies 0.3 Å above that layer, and its highest atom of any kind 1.2 Å. Its own record lists a doubt.", "r²SCAN": 2.39}, {"member": "fluorinated monoclinic HfO₂(-111), with 18.3 F per nm²", "note": "Its highest Hf, which is bonded to 3 O and 5 F, lies 0.3 Å above that layer, and its highest atom of any kind 2.1 Å. Its own record lists a doubt.", "r²SCAN": -0.95}]}, {"quantity": "the greatest kinetic energy of any of the slab's atoms, in eV", "methods_and_checks": ["Each value is from one trajectory of a neutral atom into a slab at rest, by Born–Oppenheimer dynamics in VASP in the functional that is named. It hasn't been checked against measurements."], "members": [{"member": "bare monoclinic HfO₂(-111)", "note": "Its own record lists a doubt.", "r²SCAN": 30.1}, {"member": "fluorinated monoclinic HfO₂(-111), with 18.3 F per nm²", "note": "Its own record lists a doubt.", "r²SCAN": 27.76}]}, {"quantity": "the potential energy at the step with the greatest force on the projectile, in eV", "methods_and_checks": ["Single points in VASP on structures from one r²SCAN trajectory for each member, counted from the slab at rest and the projectile far away. All the methods share those structures, and what an impact leaves is partly chance, so their agreement doesn't make a jump between members a trend. No such energy has been checked against a measurement."], "members": [{"member": "bare monoclinic HfO₂(-111)", "note": "Its own record lists a doubt.", "r²SCAN": 28.34, "r²SCAN+rVV10": 28.09, "PBEsol": 26.87, "RPBE": 29.21}, {"member": "fluorinated monoclinic HfO₂(-111), with 18.3 F per nm²", "note": "Its own record lists a doubt.", "r²SCAN": 54.44, "r²SCAN+rVV10": 54.22, "PBEsol": 53.02, "RPBE": 55.4, "HSE06": 54.27}], "agreement": {"margin": 0.2, "all methods": {"on_each_member's_sign": {"agree": 2, "disagree": 0}, "on_each_pair's_order": {"agree": 1, "disagree": 0}}, "r²SCAN+rVV10 against r²SCAN": {"on_each_member's_sign": {"agree": 2, "disagree": 0}, "on_each_pair's_order": {"agree": 1, "disagree": 0}, "mean_difference": -0.235, "mean_absolute_difference_as_percent_of_the_mean_size": 0.6, "mean_absolute_difference_in_changes_between_members_as_percent_of_their_mean_size": 0.1}, "PBEsol against r²SCAN": {"on_each_member's_sign": {"agree": 2, "disagree": 0}, "on_each_pair's_order": {"agree": 1, "disagree": 0}, "mean_difference": -1.44, "mean_absolute_difference_as_percent_of_the_mean_size": 3.5, "mean_absolute_difference_in_changes_between_members_as_percent_of_their_mean_size": 0.2}, "RPBE against r²SCAN": {"on_each_member's_sign": {"agree": 2, "disagree": 0}, "on_each_pair's_order": {"agree": 1, "disagree": 0}, "mean_difference": 0.915, "mean_absolute_difference_as_percent_of_the_mean_size": 2.2, "mean_absolute_difference_in_changes_between_members_as_percent_of_their_mean_size": 0.3}}}]}